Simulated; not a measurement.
{"material": "Pnma NdBO₃(101) on Pca2₁ ZrO₂(100)", "family": "junctions of semiconductors and insulators", "design": {"substrate": "ZrO2 Pca2_1", "film": "NdBO3", "fit": 1}, "method": "One abrupt interface between two stoichiometric slabs in vacuum, at 0 K, with the film strained to the substrate. Indices are on the axes of each space group's standard setting. Each crystal was relaxed beforehand in r²SCAN+rVV10 in VASP. The learned potential PET-MAD ranked its faces and endings, and with D3 chose the arrangement, and but for magnetic metals and some other magnets set the film's thinning and inner displacements and each slab's far face, which DFT holds as they are. r²SCAN+rVV10 in our DFT code (PAW, 480 eV, dipole correction) relaxed up to 6 Å on each side of the interface, and the same atoms of each slab alone, for up to three pairs of endings. The values are those of the pair with the highest work of separation less the cost of its two cuts, which is the potential's less what the bare slabs gain in DFT. Band edges are those of the unstrained bulk crystals in HSE06, plus any spin–orbit shift from r²SCAN in VASP, lined up by the atoms' potentials in each slab's middle, and followed to the interface along any field there.", "check_against_measurements": {"summary": "The valence offsets were compared with published measurements on 103 pairs, whatever face was measured, and the conduction offsets on 40, many of them derived from measured gaps. They were 0.91 and 0.93 eV off (root mean square). Half of the valence offsets were within 0.38 eV, but 19 missed by over 1 eV, and the worst by 3.9 eV. Sorted afterwards, those with a face that is said to be made neutral by a partly filled plane, or with a warning of a field, did no better than predicting no change, and those with a gap of over 6 eV were about 1.2 eV off. The work and the dipole are unchecked. About a fifth of the library was added after this comparison: most of its magnets, ordered alloys and semimetals, every crystal of over 24 atoms, and those with Pr, Nd or a noble gas.", "properties": {"valence offset": {"bar": "missed, with a mean error in a change of 0.92 eV, against a bar of 0.35 and 1.76 for predicting no change", "least_change_taken_as_resolved": "0.95 eV"}, "conduction offset": {"bar": "missed, with a mean error in a change of 0.70 eV, against a bar of 0.35 and 1.42 for predicting no change", "least_change_taken_as_resolved": "0.95 eV"}}}, "warnings": ["The 4f electrons of Nd are held in the core, as for a trivalent atom, by pslibrary's PAW files with an added f projector that was set by agreement with VASP.", "In real NdBO₃, 4f levels can lie inside this gap, which may then be narrower by half an eV or more, and neither code has them.", "Nothing tests how far the two crystals would react in time, or whether this interface could be grown. Other faces, endings or oxygen contents can give very different values."], "caution": "Some of these results are doubtful; see the notes after them.", "substrate": {"formula": "ZrO2", "space_group": "Pca2_1", "lattice_lengths_A": [5.272, 5.064, 5.085], "face": "(100)", "cells_in_the_ending": 1, "outer_planes_before_relaxing": "O, O at 0.5 Å, Zr at 1.1 Å, Zr at 1.4 Å (the cut goes through a plane of O₂, and leaves it partly filled, with O)", "on_the_relaxed_bare_face": "each element's outermost atom lies at a depth of 0.0 Å for O and 0.9 Å for Zr", "hse06_gap_eV": 5.5, "r2scan_rvv10_gap_without_spin_orbit_coupling_eV": 4.39, "spin_orbit_coupling_included": true, "bare_ionisation_energy_eV": 8.54, "bare_electron_affinity_eV": 3.04}, "film": {"formula": "NdBO3", "space_group": "Pnma", "lattice_lengths_A": [5.695, 5.04, 8.076], "face": "(101)", "cells_in_the_ending": 1, "outer_planes_before_relaxing": "O₂, NdB at 0.4 Å, NdO₂ at 0.9 Å, BO at 1.2 Å", "on_the_relaxed_bare_face": "each element's outermost atom lies at a depth of 0.0 Å for O, 0.3 Å for B and 0.5 Å for Nd", "note": "The lattice lengths are the unstrained crystal's, and the bare levels the strained film's.", "hse06_gap_eV": 6.42, "r2scan_rvv10_gap_without_spin_orbit_coupling_eV": 5.26, "spin_orbit_coupling_included": true, "bare_ionisation_energy_eV": 6.67, "bare_electron_affinity_eV": 0.25}, "fit": "1 cell of NdBO₃(101) on 2 of ZrO₂(100), with [010] along [001], in 51.5 Å² and 164 atoms; the film is strained by +2.5% and +0.9% in the plane and −1.3% along its normal", "values": {"valence_offset_eV": 0.6, "conduction_offset_eV": 1.53, "work_of_separation_J_per_m2": 1.53, "shortest_distance_across_A": 1.55, "interface_dipole_eV": -1.26, "alignment": "staggered (type II), with the lower conduction edge in ZrO₂ and the higher valence edge in NdBO₃"}, "standard_errors": {}, "definitions": {"valence_offset_eV": "The film's valence edge less the substrate's.", "conduction_offset_eV": "The film's conduction edge less the substrate's.", "work_of_separation_J_per_m2": "The energy to part the interface into two relaxed slabs, with the film still strained.", "shortest_distance_across_A": "The shortest distance between an atom of the substrate and one of the film.", "interface_dipole_eV": "How far joining raises the film's levels against the substrate's, from where a common vacuum level puts them."}, "search": ["the learned potential PET-MAD, with D3's dispersion, relaxed 32 placings, and has a work of separation of 1.47 J/m² for this one", "ZrO₂ ends, before relaxing and in one cell of its face, in O, O at 0.5 Å, Zr at 1.1 Å, Zr at 1.4 Å (the cut goes through a plane of O₂, and leaves it partly filled, with O)", "NdBO₃ ends, before relaxing and in one cell of its face, in O₂, NdB at 0.4 Å, NdO₂ at 0.9 Å, BO at 1.2 Å", "the potential has no spin, and was given La in place of Nd"], "other_endings": [], "bonding": "shortest distance across 1.55 Å (B–O, the film's atom first); contacts within 1.17 times their covalent radii and 0.7 Å of both atoms' shortest: B–O 1.9 per nm² at 1.55 Å, O–Zr 7.8 per nm² at 2.19–2.39 Å, Nd–O 5.8 per nm² at 2.40–2.77 Å", "structure": {"cell_A": [[0.0, 5.085, 0.0], [-10.128, 0.0, 0.0], [0.0, 0.0, 50.4]], "symbols": "O O Zr Zr O O O O Zr Zr O O O O Zr Zr O O O O Zr Zr O O O O Zr Zr O O O O Zr Zr O O O O Zr Zr O O O O Zr Zr O O O O Zr Zr O O O O Zr Zr O O O O Zr Zr O O O O Zr Zr O O O O Zr Zr O O O O Zr Zr O O O O Nd B O O Nd O B O O B O Nd O O B Nd O O O O Nd B O O Nd O B O O B O Nd O O B Nd O O O O Nd B O O Nd O B O O B O Nd O O B Nd O O O O Nd B O O Nd O B O O B O Nd O O B Nd O O", "substrate_atoms": 84, "positions_from_the_learned_potential_A": [[-10.1, 3.84, 6.71], [-2.56, 1.14, 6.89], [-3.85, 2.55, 7.66], [-1.23, 5.04, 7.82], [-2.32, 3.48, 8.51], [-4.97, 1.27, 8.77], [-4.95, 3.8, 9.31], [-2.3, 0.86, 9.64], [-1.21, 2.54, 10.26], [-3.87, 5.06, 10.54], [-2.86, 3.31, 11.14], [-0.18, 1.26, 11.56], [-0.18, 3.8, 11.88], [-2.89, 0.71, 12.35], [-3.88, 2.55, 12.89], [-1.18, 0.01, 13.21], [-2.17, 3.25, 13.75], [-4.87, 1.27, 14.27], [-4.87, 3.81, 14.46], [-2.17, 0.71, 14.99], [-1.18, 2.55, 15.52], [-3.88, 0.01, 15.85], [-2.89, 3.25, 16.38], [-0.19, 1.27, 16.91], [-0.19, 3.81, 17.09], [-2.89, 0.71, 17.62], [-3.88, 2.55, 18.16], [-1.18, 0.01, 18.48], [-2.17, 3.25, 19.02], [-4.88, 1.25, 19.49], [-4.89, 3.78, 19.87], [-2.19, 0.73, 20.3], [-1.17, 2.52, 20.82], [-3.85, 5.03, 21.14], [-2.69, 3.35, 21.86], [-0.15, 1.15, 22.18], [-0.05, 3.69, 22.43], [-2.83, 0.76, 23.0], [-3.86, 2.43, 23.56], [-1.28, 4.8, 23.73], [-2.46, 3.43, 24.67], [-5.35, 1.39, 24.52], [-5.04, 3.84, 6.71], [-7.62, 1.14, 6.89], [-8.91, 2.55, 7.66], [-6.3, 5.04, 7.82], [-7.39, 3.48, 8.51], [-10.03, 1.27, 8.77], [-10.02, 3.8, 9.31], [-7.36, 0.86, 9.64], [-6.28, 2.54, 10.26], [-8.94, 5.06, 10.54], [-7.92, 3.31, 11.14], [-5.24, 1.26, 11.56], [-5.25, 3.8, 11.88], [-7.95, 0.71, 12.35], [-8.95, 2.55, 12.89], [-6.24, 0.01, 13.21], [-7.24, 3.25, 13.75], [-9.93, 1.27, 14.27], [-9.93, 3.81, 14.46], [-7.24, 0.71, 14.99], [-6.24, 2.55, 15.52], [-8.95, 0.01, 15.85], [-7.95, 3.25, 16.38], [-5.26, 1.27, 16.91], [-5.26, 3.81, 17.09], [-7.95, 0.71, 17.62], [-8.95, 2.55, 18.16], [-6.24, 0.01, 18.48], [-7.24, 3.25, 19.02], [-9.98, 1.29, 19.52], [-9.91, 3.8, 19.78], [-7.36, 0.87, 20.06], [-6.37, 2.5, 20.82], [-8.94, 0.06, 21.05], [-7.47, 3.98, 21.79], [-5.15, 1.28, 22.0], [-5.04, 3.88, 22.73], [-7.73, 1.47, 22.42], [-9.19, 2.28, 23.68], [-6.49, 0.11, 23.38], [-7.5, 3.58, 24.5], [-0.56, 1.31, 24.75], [-5.56, 3.44, 43.68], [-5.53, 1.0, 43.69], [-7.66, 4.77, 43.21], [-6.05, 2.21, 43.34], [-9.78, 3.59, 42.81], [-9.83, 0.85, 42.91], [-3.88, 4.75, 42.58], [-7.22, 2.2, 42.58], [-0.33, 4.76, 42.62], [-3.16, 2.21, 42.02], [-1.56, 4.75, 41.97], [-4.2, 2.21, 41.12], [-7.49, 4.75, 40.92], [-0.82, 2.21, 41.19], [-4.79, 3.39, 40.72], [-4.77, 1.03, 40.71], [-8.71, 4.75, 40.25], [-7.08, 2.21, 40.16], [-9.23, 3.56, 39.82], [-9.28, 0.84, 39.89], [-2.14, 3.37, 39.07], [-2.11, 1.0, 39.02], [-4.24, 4.74, 38.69], [-2.67, 2.19, 38.62], [-6.48, 3.57, 38.11], [-6.62, 0.83, 38.22], [-0.34, 4.72, 37.89], [-3.83, 2.18, 37.86], [-7.14, 4.73, 37.78], [-9.87, 2.16, 37.24], [-8.2, 4.76, 36.93], [-0.81, 2.18, 36.38], [-4.12, 4.75, 36.31], [-7.61, 2.19, 36.29], [-1.48, 3.34, 36.06], [-1.32, 0.99, 35.95], [-5.29, 4.76, 35.6], [-3.69, 2.21, 35.5], [-5.78, 3.57, 35.13], [-5.91, 0.84, 35.24], [-8.93, 3.35, 34.45], [-8.8, 0.99, 34.33], [-0.89, 4.71, 34.07], [-9.43, 2.16, 33.97], [-3.11, 3.57, 33.52], [-3.26, 0.83, 33.62], [-7.1, 4.72, 33.29], [-0.47, 2.18, 33.26], [-3.78, 4.73, 33.19], [-6.51, 2.16, 32.64], [-4.84, 4.76, 32.34], [-7.57, 2.18, 31.79], [-0.75, 4.75, 31.71], [-4.25, 2.19, 31.69], [-8.24, 3.34, 31.46], [-8.08, 0.99, 31.36], [-1.92, 4.74, 31.0], [-0.31, 2.22, 30.82], [-2.47, 3.55, 30.59], [-2.46, 0.84, 30.56], [-5.51, 3.34, 29.75], [-5.52, 0.97, 29.88], [-7.73, 4.71, 29.29], [-6.07, 2.13, 29.42], [-10.05, 3.72, 28.85], [-9.95, 1.0, 28.7], [-3.72, 4.75, 28.63], [-7.27, 2.11, 28.74], [-0.42, 4.91, 28.35], [-2.97, 2.33, 27.93], [-1.46, 4.88, 27.45], [-4.17, 2.28, 27.26], [-7.96, 4.42, 26.77], [-0.95, 2.46, 26.83], [-4.77, 3.42, 26.82], [-4.84, 1.09, 27.19], [-8.38, 4.46, 25.41], [-6.78, 2.14, 26.36], [-9.73, 3.85, 25.12], [-8.13, 0.73, 24.81]], "relaxed_positions_A": [[-10.1, 3.84, 6.71], [-2.56, 1.14, 6.89], [-3.85, 2.55, 7.66], [-1.23, 5.04, 7.82], [-2.32, 3.48, 8.51], [-4.97, 1.27, 8.77], [-4.95, 3.8, 9.31], [-2.3, 0.86, 9.64], [-1.21, 2.54, 10.26], [-3.87, 5.06, 10.54], [-2.86, 3.31, 11.14], [-0.18, 1.26, 11.56], [-0.18, 3.8, 11.88], [-2.89, 0.71, 12.35], [-3.88, 2.55, 12.89], [-1.18, 0.01, 13.21], [-2.17, 3.25, 13.75], [-4.87, 1.27, 14.27], [-4.87, 3.81, 14.46], [-2.17, 0.71, 14.99], [-1.18, 2.55, 15.52], [-3.88, 0.01, 15.85], [-2.89, 3.25, 16.38], [-0.19, 1.27, 16.91], [-0.19, 3.81, 17.09], [-2.89, 0.71, 17.62], [-3.88, 2.55, 18.16], [-1.18, 0.01, 18.48], [-2.17, 3.25, 19.02], [-4.87, 1.24, 19.48], [-4.89, 3.78, 19.86], [-2.17, 0.72, 20.3], [-1.16, 2.52, 20.83], [-3.84, 5.02, 21.15], [-2.7, 3.32, 21.84], [-0.16, 1.16, 22.19], [-0.04, 3.69, 22.45], [-2.84, 0.74, 23.02], [-3.87, 2.42, 23.58], [-1.26, 4.8, 23.76], [-2.41, 3.39, 24.65], [-5.37, 1.36, 24.48], [-5.04, 3.84, 6.71], [-7.62, 1.14, 6.89], [-8.91, 2.55, 7.66], [-6.3, 5.04, 7.82], [-7.39, 3.48, 8.51], [-10.03, 1.27, 8.77], [-10.02, 3.8, 9.31], [-7.36, 0.86, 9.64], [-6.28, 2.54, 10.26], [-8.94, 5.06, 10.54], [-7.92, 3.31, 11.14], [-5.24, 1.26, 11.56], [-5.25, 3.8, 11.88], [-7.95, 0.71, 12.35], [-8.95, 2.55, 12.89], [-6.24, 0.01, 13.21], [-7.24, 3.25, 13.75], [-9.93, 1.27, 14.27], [-9.93, 3.81, 14.46], [-7.24, 0.71, 14.99], [-6.24, 2.55, 15.52], [-8.95, 0.01, 15.85], [-7.95, 3.25, 16.38], [-5.26, 1.27, 16.91], [-5.26, 3.81, 17.09], [-7.95, 0.71, 17.62], [-8.95, 2.55, 18.16], [-6.24, 0.01, 18.48], [-7.24, 3.25, 19.02], [-9.97, 1.29, 19.52], [-9.92, 3.81, 19.78], [-7.35, 0.88, 20.05], [-6.35, 2.49, 20.83], [-8.93, 0.07, 21.06], [-7.47, 3.97, 21.76], [-5.14, 1.26, 21.98], [-5.04, 3.85, 22.71], [-7.74, 1.46, 22.41], [-9.19, 2.28, 23.71], [-6.49, 0.1, 23.37], [-7.48, 3.56, 24.47], [-0.54, 1.31, 24.77], [-5.59, 3.4, 43.44], [-5.57, 0.96, 43.45], [-7.69, 4.73, 42.97], [-6.08, 2.17, 43.1], [-9.81, 3.55, 42.57], [-9.86, 0.81, 42.67], [-3.91, 4.71, 42.34], [-7.26, 2.16, 42.34], [-0.36, 4.72, 42.38], [-3.2, 2.17, 41.78], [-1.59, 4.71, 41.74], [-4.23, 2.17, 40.88], [-7.52, 4.71, 40.68], [-0.86, 2.17, 40.95], [-4.82, 3.34, 40.48], [-4.8, 0.99, 40.47], [-8.74, 4.7, 40.01], [-7.11, 2.17, 39.92], [-9.26, 3.52, 39.58], [-9.31, 0.8, 39.65], [-2.17, 3.33, 38.83], [-2.14, 0.96, 38.78], [-4.27, 4.7, 38.46], [-2.7, 2.14, 38.38], [-6.51, 3.53, 37.87], [-6.65, 0.79, 37.98], [-0.37, 4.68, 37.65], [-3.86, 2.13, 37.62], [-7.17, 4.69, 37.55], [-9.9, 2.12, 37.0], [-8.24, 4.72, 36.69], [-0.84, 2.14, 36.15], [-4.15, 4.71, 36.07], [-7.64, 2.15, 36.05], [-1.51, 3.3, 35.82], [-1.35, 0.95, 35.71], [-5.32, 4.72, 35.37], [-3.72, 2.17, 35.27], [-5.81, 3.53, 34.89], [-5.94, 0.8, 35.01], [-8.96, 3.31, 34.21], [-8.83, 0.95, 34.09], [-0.93, 4.67, 33.83], [-9.46, 2.12, 33.73], [-3.14, 3.53, 33.28], [-3.29, 0.79, 33.39], [-7.13, 4.68, 33.05], [-0.5, 2.13, 33.03], [-3.81, 4.69, 32.95], [-6.54, 2.12, 32.4], [-4.87, 4.72, 32.1], [-7.6, 2.14, 31.55], [-0.78, 4.71, 31.47], [-4.28, 2.15, 31.45], [-8.27, 3.3, 31.22], [-8.12, 0.95, 31.12], [-1.96, 4.71, 30.78], [-0.37, 2.21, 30.66], [-2.52, 3.51, 30.39], [-2.52, 0.81, 30.37], [-5.54, 3.29, 29.51], [-5.51, 0.92, 29.7], [-7.75, 4.65, 29.18], [-6.09, 2.06, 29.23], [-10.05, 3.72, 28.71], [-10.01, 1.01, 28.57], [-3.77, 4.7, 28.49], [-7.29, 2.0, 28.56], [-0.47, 4.9, 28.24], [-3.0, 2.35, 27.81], [-1.54, 4.85, 27.38], [-4.17, 2.26, 27.1], [-7.85, 4.37, 26.75], [-0.97, 2.47, 26.82], [-4.74, 3.38, 26.58], [-4.83, 1.07, 27.05], [-8.34, 4.44, 25.42], [-6.75, 2.14, 26.29], [-9.7, 3.84, 25.16], [-8.11, 0.72, 24.82]], "largest_force_eV_per_A": 0.046}, "notes_on_the_results": {"warnings": ["ZrO₂'s bare levels, and so the dipole, are those of its partly filled plane, and may be far from a real surface's. So may the line-up, where the crystals hardly bond.", "The joined cell has rearranged, moving an atom of O in NdBO₃ by 1.6 Å, and another search could end elsewhere."]}, "run_times": ["structure search with the learned potential PET-MAD and D3 (164 atoms): 487 s on 16 vCPUs (AMD EPYC).", "r²SCAN+rVV10 potentials and edges of a bulk crystal in our DFT code, 2 runs (12 to 20 atoms): 8 to 11 s each on 16 vCPUs (Intel Xeon).", "HSE06 band edges of a bulk crystal in our DFT code (12 atoms): 8 s on 16 vCPUs (AMD EPYC).", "HSE06 band edges of a bulk crystal in our DFT code (20 atoms): 146 s on 16 vCPUs (AMD EPYC).", "r²SCAN+rVV10 relaxation of a slab in our DFT code, 3 runs (80 to 164 atoms): 83 to 995 s each on 16 vCPUs (AMD EPYC, Intel Xeon).", "r²SCAN+rVV10 single point of a slab in our DFT code, 3 runs (80 to 164 atoms): 27 to 110 s each on 16 vCPUs (Intel Xeon)."]}